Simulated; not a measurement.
{"reaction": "MoCl4 + SiCl2 → Mo(SiCl3)Cl3", "what": "Insertion in the gas: SiCl2 inserts into the Mo–Cl bond.", "about": "One reaction of two uncharged molecules in the gas. The first is a precursor for atomic layer or chemical vapour deposition, a fragment of one or the product of its earlier exchanges, and the other a co-reactant, etchant, by-product or radical that it may meet. Such reactions run where doses overlap, and are only analogues of those on a surface. The reaction was listed by rule, so the same pair may react faster in another way, and its molecules may never have been made. Each is taken as a monomer, though some, such as BH3 and many of Al's, dimerise. Formulas show which atoms are joined, and no multiple bonds.", "method": {"program": "PySCF 2.15.1, in Gaussian basis sets with density fitting. Elements beyond Kr have scalar-relativistic core potentials, and lighter ones no relativity.", "search": "The learned potential OrbMol-v2 searched each molecule's shapes, conformers and spins. It sought the path from random guesses with the bonds half made, and by drawing the free molecules together, and followed each saddle down on both sides. Isomers of one complex are taken to interconvert freely.", "structures": "The lowest few forms of each molecule and the lowest path's saddles were relaxed in ωB97X-D3(BJ), in def2-TZVP with def2-SVP on C and H. So were that path's intermediates, and the reactants' complex and the deepest one where the potential binds them by over 34 kJ/mol, in one whole spin. That functional also gave the harmonic vibrations (by finite differences), the dipoles, the Mayer bond orders and the Hirshfeld charges, whose free atoms are spherical, spin-restricted Hartree–Fock ones.", "energies": "Single points on those structures in def2-TZVPD, with no counterpoise correction. ωB97M-V is the main method, and each molecule has the spin that is lowest in it. Open shells are unrestricted, and so is a singlet saddle, pair's complex or molecule with a partly filled d shell, where ωB97X-D3(BJ) finds that lower. Those states were tested for stability only in that functional, from which the others start. The d⁰ molecules of Cr, Ru and Os were tested too, unless a doubt says otherwise, but are taken as open shells only where all four functionals prefer that by 8 kJ/mol or more, since exact exchange favours it. Other singlet molecules are restricted and untested. r²SCAN has no exact exchange, and usually puts barriers too low. Spin–orbit coupling is left out, but for the levels of free O, OH and halogen atoms, which are from separate first-order PBE0 runs in our DFT code.", "CCSD(T)": "On restricted Hartree–Fock orbitals with a frozen core, in def2-TZVPP, plus MP2's change on going to def2-QZVPP. It isn't extrapolated to a complete basis. Transition metals' outer s and p shells, and the d shells of Ga to Br and In to I, are correlated in these valence bases with no counterpoise correction, which overbinds their saddles and complexes (by up to 26 kJ/mol, or 39%, in a few tests in MP2).", "thermal_terms": "Ideal gases at 1 bar, of rigid rotors with unscaled harmonic vibrations, each in one conformer. The entropy of modes under about 100 cm⁻¹ is damped by Grimme's formula. All the methods share these terms.", "rates": "Transition-state theory from the free reactants over each saddle, with Eckart's tunnelling. That is in series with their meeting, as hard spheres 5 Å across, and with the products' parting, by detailed balance with such a meeting (or for a single product, with its falling apart at kT/h). They're forward rates, in the limit of high pressure, with any complex in a steady state. An error of 10 kJ/mol changes one eightfold at 300 °C. The shared entropies' error can be tenfold too, and isn't in the spread."}, "known_errors": ["Against measurements on small molecules, ωB97M-V missed three of our five marks. Its reaction enthalpies are off by 7 kJ/mol on average (8%) in 27 cases with no transition metal, which passed, and by 20 (24%) in 14 with one, which missed. Its 16 rates of abstraction are off threefold on average, which passed. Its 12 other rates are off twentyfold, and their changes between like cases by 106%, which missed. The worst are its only two of transition metals: Ti(NMe2)4 with NH3 is ten million times too slow, for no known reason, and Fe(CO)4 with H2, which changes spin, 20,000 times too fast. Its 20 activation energies are off by 7 kJ/mol (42%), which missed. In that order CCSD(T), which lacks that Ti case, is off by 6%, 16%, elevenfold, eightfold and 21%. Four more cases have no calculated rate. Nearly all the rates are of silanes and germanes, and none is of Mo, W, Ru, Rh or Ir, nor of an exchange between centres, a silylation, an addition to an oxo or a transfer of O.", "In 47 random cases with a rate, most of them small, a separate search from other random starts gave one over ten times higher in 1 (2%), by 300,000 times, and over ten times lower in 2.", "DFT refines only the potential's lowest saddle for a stage, unless that fails. "], "molecules": {"MoCl4": {"spin": "triplet", "other_spins_over_it_kJ_mol": {"singlet, as one determinant that mixes spins (⟨S²⟩ is 1.00 in ωB97M-V), so the pure spin's gap can be twice this": {"ωB97M-V": 33.9, "PW6B95-D3(BJ)": 32.3, "PBE0-D3(BJ)": 35.2, "r²SCAN-D4": 42.2}}, "reacting_bonds": ["Mo–Cl 2.22 Å, order 1.12"], "charges_e": ["Mo +0.61"], "dipole_D": 0.01, "symmetry_number": 12}, "SiCl2": {"spin": "singlet", "dipole_D": 0.89, "symmetry_number": 2}, "Mo(SiCl3)Cl3": {"spin": "triplet", "other_spins_over_it_kJ_mol": {"singlet, as one determinant that mixes spins (⟨S²⟩ is 1.00 in ωB97M-V), so the pure spin's gap can be twice this": {"ωB97M-V": 37.6, "PW6B95-D3(BJ)": 32.5, "PBE0-D3(BJ)": 34.7, "r²SCAN-D4": 36.9}}, "reacting_bonds": ["Mo–Si 2.43 Å, order 1.02", "Si–Cl 2.04 Å, order 1.20"], "charges_e": ["Mo +0.49", "Si +0.18"], "dipole_D": 1.88, "symmetry_number": 3}}, "the_parted_bond_in_the_product": "Mo–Cl 3.68 Å, order 0.05", "reaction_enthalpy_at_298_K_kJ_mol": {"ωB97M-V": -157.5, "PW6B95-D3(BJ)": -157.7, "PBE0-D3(BJ)": -173.5, "r²SCAN-D4": -168.6, "CCSD(T)": -165.4, "range": "16.0 kJ/mol, 10% of their mean size", "signs": "agree"}, "of_which_zero_point_kJ_mol": 6.5, "reaction_entropy_at_298_K_J_mol_K": -171.8, "ωB97M-V_reaction_free_energy_at_1_bar_kJ_mol": {"100 °C": -92.4, "200 °C": -74.0, "300 °C": -55.5, "400 °C": -37.1}, "paths": [{"whole_spin": "triplet", "tries": 64, "path": "The lowest found. A lower one may exist.", "stages": [{"no_barrier": "On the potential the free reactants can fall together into the product with no barrier. ωB97X-D3(BJ) single points at 23 places on that approach, from -9 to -202 kJ/mol over those molecules in their lowest spins, show none over 4 kJ/mol, though one between two of them wouldn't show, and that functional and basis tend to bind more than ωB97M-V does."}], "lowest_complexes_found": [{"what": "the reactants' complex", "enthalpy_over_the_free_reactants_at_298_K_kJ_mol": {"ωB97M-V": -36.3, "PW6B95-D3(BJ)": -40.2, "PBE0-D3(BJ)": -42.8, "r²SCAN-D4": -35.2, "range": "7.6 kJ/mol, 20% of their mean size", "signs": "agree"}, "entropy_at_298_K_J_mol_K": -159.5, "parting": ["Mo–Cl 2.33 Å, order 0.76"], "forming": ["Mo–Si 3.51 Å, order 0.03", "Si–Cl 2.45 Å, order 0.51"], "other_bonds_between_the_two": ["Mo–Cl 2.56 Å, order 0.48"], "charge_on_the_first_reactants_atoms_e": 0.02, "spin_on_them": 1.93}]}], "rates": {"no_saddle": "The methods enter only by the reaction's free energy, so their agreement says nothing of the rate's error.", "°C": [100, 200, 300, 400], "log10_rate_constant_cm3_per_molecule_and_s": {"hard spheres": [-9.6, -9.5, -9.5, -9.5]}, "ωB97M-V_log10_chance_per_collision": [0.0, 0.0, 0.0, 0.0], "ωB97M-V_limited_at_300_°C_by": "the reactants' meeting, so this is only a ceiling, and the need to line up can make the real rate far lower"}, "doubts": ["A single product has to lose its energy in collisions, so at a reactor's low pressure the rate can be far lower, or the product may fall apart in another way."], "run_times": ["search over shapes, conformers and spins, with the learned potential OrbMol-v2, 3 runs (3 to 8 atoms): 10 to 24 s each on 4 vCPUs (AMD EPYC).", "ωB97X-D3(BJ) relaxations and vibrations, and single points in four functionals, in PySCF, 2 runs (5 to 8 atoms): 1,090 to 10,794 s each on 16 vCPUs (AMD EPYC).", "ωB97X-D3(BJ) relaxations and vibrations, and single points in four functionals, in PySCF (3 atoms): 74 s on 4 vCPUs (AMD EPYC).", "search for a reaction's path, with the learned potential OrbMol-v2 (8 atoms): 87 s on 16 vCPUs (Intel Xeon).", "ωB97X-D3(BJ) single points along a path, in PySCF (8 atoms): 2,284 s on 16 vCPUs (AMD EPYC).", "ωB97X-D3(BJ) relaxation of a complex, its vibrations, and single points in four functionals, in PySCF (8 atoms): 1,511 s on 16 vCPUs (AMD EPYC).", "CCSD(T) in a triple-zeta basis, and MP2 in that and a quadruple-zeta one, in PySCF (5 atoms): 1,144 s on 16 vCPUs (Intel Xeon).", "CCSD(T) in a triple-zeta basis, and MP2 in that and a quadruple-zeta one, in PySCF (3 atoms): 32 s on 4 vCPUs (AMD EPYC).", "CCSD(T) in a triple-zeta basis, and MP2 in that and a quadruple-zeta one, in PySCF (8 atoms): 8,242 s on 32 vCPUs (Intel Xeon)."]}